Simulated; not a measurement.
{"property": "nucleation of a metal on a surface: a small cluster, flat against heaped", "metal": "Pt", "atoms": 5, "substrate": "W(110), with half a layer of O in threefold hollows (2×1)", "series": ["Pt clusters on W(110), with half a layer of O in threefold hollows (2×1), by the number of atoms", "Clusters of 5 atoms on W(110), with half a layer of O in threefold hollows (2×1), by the metal", "Clusters of 5 Pt atoms, by the substrate"], "slab": "The slab was cut from the bulk crystal, with 4 atomic layers. The lowest 2 are held at the bulk's places. Its cell has 72 atoms.", "method": "Plane-wave PAW DFT, with a dipole correction, a 3×3 k-mesh and 0.15 eV of Gaussian smearing, from which the energies are extrapolated to none. r²SCAN+rVV10 (cutoff 570 eV) chose the structures. RPBE (510 eV) and PBEsol (510 eV) relaxed those again wherever they give a value, with no wider search. All are on r²SCAN+rVV10's lattice. In the DFT code each final energy had a search for lower electronic states with collinear spins, which doesn't try every magnetic order. There is no spin–orbit, zero-point or thermal term, and no vibrations were calculated. The free atom is in each method's lowest state, which needn't be the real atom's.", "search": "The learned potentials PET-MAD-S v1.6.0 and PET-OMat-S v1.0.0 (with D3) and a third one relaxed 490 random, grown and altered starts, and any that split or came within 4.3 Å of its periodic image was dropped. r²SCAN+rVV10 at 450 eV on a 2×2 k-mesh shifted off Γ began to relax 27 of their low structures, and went on with 8, of which 7 had the full settings. A potential also chose some of the relaxations' steps, but every structure here ends on DFT's own forces (at most 0.06 eV/Å, or 0.08 in the other relaxed methods).", "definitions": "A cluster is heaped if an atom sits on top of others, or stands over 1.2 Å above one and clearly further from the slab, so an upright one counts. Any other is called flat, and can be tilted, puckered or even three-dimensional. Either may be a saddle. One under which a bond of the slab has parted counts apart, as reacted. Reactions, alloying and defects weren't searched for. But for their difference, the energies are of the lower of flat and heaped, and a positive binding is a gain.", "known_errors": "This method missed our own marks against measurements. In r²SCAN+rVV10, dimers' binding on metals had a median error of 47% (0.09 eV; always guessing the measured median gives 34%), too strong in 6 of 14, with the right sign in 10 of 11 changes over 0.1 eV. Lone atoms' binding, nearly all on metals, had a median error of 26% (0.53 eV; always guessing the measured median gives 15%), too strong in 21 of 26, with the right sign in 48 of 62 changes over 0.1 eV. Whether the flat cluster of six is the lower gave the observed wetting in 50 of 59 pairs, and wrongly said 'wets' in 9 and 'does not wet' in 0, while guessing that metals alone are wetted gets 50. No nitride, silica or passivated face was among these. A search of twice the effort from another seed, on 25 random pairs of this sort, ended over 0.1 eV lower for 8 of 129 structures and as much higher for 1 (by at most 1.2 eV, or 11% of that one's binding against free atoms). It found 6 forms that the first hadn't, and missed 3. With a denser mesh (and a metal one layer thicker) or a wider sheet, the binding per atom of 12 clusters of four against free atoms moved by at most 0.09 eV (2%). Heaped less flat moved by at most 0.11 eV (10% of its mean size), but for one case whose new search missed the lowest heap, by 2.0 eV.", "doubts": ["Some of these results are doubtful; see the notes after them."], "note": "Its flat form's atoms differ in height by 1.1 Å, so that form isn't a level layer.", "energies_eV": {"heaped less flat, for the whole cluster (positive if flat is lower)": {"r²SCAN+rVV10": 0.44, "RPBE": -0.26, "PBEsol": 0.13}, "binding per atom, against lone adatoms": {"r²SCAN+rVV10": -0.45, "RPBE": -0.45, "PBEsol": -0.44}, "binding of the last atom, against a lone adatom": {"r²SCAN+rVV10": -0.98, "RPBE": -1.2, "PBEsol": -1.12}, "energy per atom over the bulk metal": {"r²SCAN+rVV10": 0.76, "RPBE": 0.57, "PBEsol": 0.83}, "binding per atom, against free atoms": {"r²SCAN+rVV10": 5.35, "RPBE": 4.26, "PBEsol": 5.58}, "binding against two clusters, of 3 and 2 atoms": {"r²SCAN+rVV10": -2.92, "RPBE": -2.68, "PBEsol": -2.96}}, "agreement_on_the_sign": {"heaped less flat, for the whole cluster (positive if flat is lower)": "the methods disagree", "binding per atom, against lone adatoms": "all 3 methods agree"}, "changes_of_form": ["Of the flat structures that r²SCAN+rVV10 followed, 4 fell apart. So the one that is given may be barely stable, or a saddle."], "reacted_over_the_lowest_intact_in_r²SCAN+rVV10_eV": -4.66, "structures_in_r²SCAN+rVV10": {"surface_cell_ang": [[10.95, 0.0], [-3.65, 10.32]], "flat": {"shape": "three-dimensional", "raised_atoms": 0, "distances_between_neighbours_ang": [2.71, 2.76, 2.77, 2.78], "each_atom's_nearest_in_the_slab_ang": ["W 2.65, W 2.66, W 2.68, O 2.85", "O 1.95", "W 2.57, W 2.59, W 2.61, O 2.90", "W 2.48, W 2.66, W 2.72, O 2.84", "W 2.59, W 2.61, W 2.62, O 2.87, O 2.89"], "heights_over_the_clean_slab's_highest_atom_but_H_ang": [0.97, 1.91, 0.83, 0.79, 0.86], "largest_move_of_a_slab_atom_but_H_ang": 0.18, "bader_charge_e": -1.93, "atoms'_Hirshfeld_moments_muB": [0.0, 0.0, 0.0, 0.0, 0.0], "moment_of_the_cell_muB": 0.0, "work_function_eV": 4.63, "binding_within_the_cluster_lifted_off_and_frozen_eV": 9.53, "binding_of_that_frozen_cluster_to_the_slab_eV": 17.22, "distance_to_its_periodic_image_ang": 5.5, "atoms_from_its_middle_ang": ["Pt 1.37 0.54 -0.10", "Pt -1.18 -0.01 0.84", "Pt 0.47 3.15 -0.24", "Pt -3.05 -1.71 -0.28", "Pt 2.38 -1.97 -0.21"], "nearest_slab_atoms_ang": ["O -1.31 0.49 -1.04", "W -2.71 -0.33 -2.31", "W -0.81 2.14 -2.23", "W 2.82 -0.32 -2.16", "W 1.92 2.18 -2.16", "W 3.73 -2.99 -2.20", "W 0.97 4.81 -2.19", "W 1.05 -3.07 -2.18", "W 0.12 -0.44 -2.22", "W -1.77 -2.99 -2.23", "W -4.43 -3.09 -2.19", "O -0.37 -2.16 -1.09", "O 5.12 -2.15 -1.04", "O -2.30 3.02 -1.08", "O 3.44 3.08 -1.04", "O 4.38 0.51 -1.01", "W -5.30 -0.48 -2.21", "O 2.45 5.61 -1.01", "W -1.67 4.69 -2.19"]}, "heaped": {"shape": "planar", "raised_atoms": 2, "distances_between_neighbours_ang": [2.53, 2.54, 2.55, 2.61, 2.62, 2.74, 2.76], "each_atom's_nearest_in_the_slab_ang": ["W 2.53, W 2.61, W 2.68, O 2.83", "W 2.52, W 2.66, W 2.66", "W 2.52, W 2.62, W 2.71, O 2.85", "O 3.86", "O 3.64"], "heights_over_the_clean_slab's_highest_atom_but_H_ang": [0.8, 0.86, 0.82, 2.97, 2.92], "largest_move_of_a_slab_atom_but_H_ang": 0.21, "bader_charge_e": -1.71, "atoms'_Hirshfeld_moments_muB": [0.0, 0.0, 0.0, 0.3, 0.3], "moment_of_the_cell_muB": 0.5, "work_function_eV": 5.19, "binding_within_the_cluster_lifted_off_and_frozen_eV": 13.89, "binding_of_that_frozen_cluster_to_the_slab_eV": 12.42, "distance_to_its_periodic_image_ang": 5.5, "atoms_from_its_middle_ang": ["Pt -0.21 -0.08 -0.87", "Pt 0.80 -2.65 -0.81", "Pt -1.07 2.52 -0.86", "Pt -0.31 1.26 1.29", "Pt 0.79 -1.04 1.25"], "nearest_slab_atoms_ang": ["W -0.45 4.01 -2.79", "W 1.32 -1.18 -2.79", "W 0.45 1.41 -2.80", "W -1.37 -1.45 -2.76", "W -2.26 1.11 -2.73", "W 2.23 -3.80 -2.73", "W -0.42 -4.03 -2.74", "O -2.89 -0.57 -1.64", "O -3.77 2.03 -1.64", "O -1.95 -3.12 -1.67", "W -3.08 3.72 -2.71", "O 3.74 -2.94 -1.64", "O 1.96 2.26 -1.67", "O 2.86 -0.32 -1.66", "O 1.04 4.84 -1.64"]}, "reacted": {"shape": "planar", "distances_between_neighbours_ang": [2.69, 2.73, 2.74, 2.86, 2.87, 2.95, 3.11], "each_atom's_nearest_in_the_slab_ang": ["W 2.56, W 2.61, W 2.80, W 2.91", "W 2.52, W 2.55, W 2.76, W 2.77", "W 2.52, W 2.56, W 2.81, W 2.86", "O 2.48, W 2.55, W 2.84", "W 2.52, W 2.61, W 2.72"], "heights_over_the_clean_slab's_highest_atom_but_H_ang": [0.75, 0.64, 0.7, 0.99, 0.77], "slab_bonds_parted": {"O–W": 6}, "largest_move_of_a_slab_atom_but_H_ang": 3.14, "bader_charge_e": -2.84, "atoms'_Hirshfeld_moments_muB": [0.0, 0.0, 0.0, 0.0, 0.0], "moment_of_the_cell_muB": 0.0, "work_function_eV": 4.91, "distance_to_its_periodic_image_ang": 5.5, "atoms_from_its_middle_ang": ["Pt 0.88 0.43 -0.02", "Pt 1.86 -2.13 -0.13", "Pt 0.04 3.02 -0.07", "Pt -1.78 0.71 0.22", "Pt -1.00 -2.04 0.00"], "nearest_slab_atoms_ang": ["O -3.93 -0.11 -0.71", "W 0.92 -3.68 -1.88", "W -0.78 1.57 -1.97", "W 0.15 -1.02 -2.00", "W 2.86 -0.59 -1.90", "W 1.00 4.49 -1.93", "W 1.96 1.92 -1.87", "W -1.84 -3.59 -1.92", "W -2.60 -1.03 -1.96", "W 3.62 -3.32 -1.89", "W -1.67 4.15 -1.99", "W -3.47 1.57 -1.90", "O 5.12 -2.57 -0.74", "O 2.43 5.29 -0.73", "O 4.33 0.10 -0.70"]}}, "lone_adatom": {"binding_against_the_free_atom_eV": {"r²SCAN+rVV10": 5.81, "RPBE": 4.71, "PBEsol": 6.02}, "in_r²SCAN+rVV10": {"each_atom's_nearest_in_the_slab_ang": ["W 2.53, W 2.61, W 2.62, O 2.91"], "heights_over_the_clean_slab's_highest_atom_but_H_ang": [0.8], "largest_move_of_a_slab_atom_but_H_ang": 0.12, "bader_charge_e": -0.57, "atoms'_Hirshfeld_moments_muB": [0.0], "moment_of_the_cell_muB": 0.0, "work_function_eV": 4.88}}, "free_atom's_unpaired_electrons": {"r²SCAN+rVV10": 2.0, "RPBE": 2.0, "PBEsol": 2.0}, "bulk_metal_cohesive_energy_eV": {"r²SCAN+rVV10": 6.11, "RPBE": 4.83, "PBEsol": 6.41}, "clean_slab_in_r²SCAN+rVV10": {"work_function_eV": 5.13}, "other_runs": "Those of the lone adatom, the clean slab and the other references are in this pair's record of two atoms, and each smaller cluster's in its own.", "notes_on_the_results": {"doubts": ["With 4 and 5 Pt a learned potential gave a lower structure that came too near its periodic image, such as an endless chain, so a larger cell may hold a lower and longer shape.", "With 2, 3, 4 and 5 Pt a reacted structure lies lower in r²SCAN+rVV10, so the intact ones that the energies use are only metastable.", "The program questioned the state or energy of the free atom in PBEsol (fractionally_occupied_shell)."]}, "run_times": ["relaxations with a learned potential, and not DFT, 5 runs (77 atoms): 1 to 22 s each on one shared H100.", "search for a cluster's structures on the learned potential PET-MAD-S v1.6.0 (77 atoms): 315 s on 8 vCPUs (Intel Xeon).", "search for a cluster's structures on the learned potential PET-OMat-S v1.0.0 (77 atoms): 524 s on 8 vCPUs (Intel Xeon).", "r²SCAN+rVV10 points of a first look at a cluster, in the DFT code, 11 runs (77 atoms): 10 to 19 s each on one H100.", "r²SCAN+rVV10 points of a first look at a cluster (first steps chosen on PET-MAD-S v1.6.0, corrected to them), in the DFT code, 9 runs (77 atoms): 18 to 22 s each on one H100.", "r²SCAN+rVV10 points of a first look at a cluster (first steps chosen on PET-OMat-S v1.0.0, corrected to them), in the DFT code, 7 runs (77 atoms): 17 to 19 s each on one H100.", "r²SCAN+rVV10 points that relax a cluster (first steps chosen on PET-OMat-S v1.0.0, corrected to them), in the DFT code, 2 runs (77 atoms): 36 to 38 s each on one H100.", "r²SCAN+rVV10 points that relax a cluster (first steps chosen on PET-MAD-S v1.6.0, corrected to them), in the DFT code, 2 runs (77 atoms): 23 to 24 s each on one H100.", "r²SCAN+rVV10 points that relax a cluster, with the search for lower states (first steps chosen on PET-OMat-S v1.0.0, corrected to them), in the DFT code, 2 runs (77 atoms): 63 to 117 s each on one H100.", "r²SCAN+rVV10 points that relax a cluster, with the search for lower states (first steps chosen on PET-MAD-S v1.6.0, corrected to them), in the DFT code, 3 runs (77 atoms): 63 to 141 s each on one H100.", "r²SCAN+rVV10 points that relax a cluster, with the search for lower states, in the DFT code, 2 runs (77 atoms): 57 to 172 s each on one H100.", "RPBE points that relax a cluster, with the search for lower states, in the DFT code (77 atoms): 65 s on one H100.", "PBEsol points that relax a cluster, with the search for lower states, in the DFT code (77 atoms): 33 s on one H100.", "r²SCAN+rVV10 single points of a cluster lifted off its slab, with the search for lower states, in the DFT code, 2 runs (5 atoms): 23 to 27 s each on one H100.", "RPBE points that relax a cluster, with the search for lower states (first steps chosen on PET-MAD-S v1.6.0, corrected to them), in the DFT code (77 atoms): 89 s on one H100.", "PBEsol points that relax a cluster, with the search for lower states (first steps chosen on PET-MAD-S v1.6.0, corrected to them), in the DFT code (77 atoms): 59 s on one H100."]}